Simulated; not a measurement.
{"formula": "DyIrF7", "space_group": "P2_1", "property": "magnetic ground state among collinear orders", "method": {"name": "r²SCAN", "program": "our DFT code", "known_error": "On insulators without a U in our tests, it told rightly whether a magnet has a net moment or is an antiferromagnet in 124 of 135, missed measured ordered moments by 0.4 μB on average, and gave an order to 9 of 22 that really have none. Its competing phases and elements may have used any of our builds. Put on one zero, their energies agreed within 0.13 meV per atom in nine of ten, but about one magnetic run in fifty ended in another state."}, "notes": ["The moments are spins alone, and a site's is that within a sphere whose radius is about 0.4 of its atom's shortest bond. That holds only a third to three quarters of a 4d or 5d ion's spin.", "A label such as F2 counts that element's sites, in the structure's order.", "The values with spin–orbit coupling rest on a further run, with no atom moved and the spins started along c. All the others leave it out. That run, and the one without it on the same k-points, are VASP's in r²SCAN, since our DFT code can't add it with our PAW files that hold 4f electrons in the core. VASP's hold them there too.", "Dy is calculated as trivalent, with its 4f electrons held in the core, so their moment and levels are left out. Its PAW file is pslibrary's, regenerated with an added f projector that was set by agreement with VASP.", "The ground state's values with spin–orbit coupling are our DFT code's without it, plus the changes that VASP finds in r²SCAN, since our DFT code can't add it with our PAW files that hold 4f electrons in the core.", "The magnetic orders were compared without spin–orbit coupling, which is strong on Ir, and can change which is lowest."], "caution": "Some of these results are doubtful; see the notes after them.", "structure": {"cell": {"a": 5.831, "b": 5.559, "c": 8.081, "beta": 101.54}, "sites": [["Dy", "2a", 0.1575, 0, 0.1882], ["Ir", "2a", 0.3112, 0.993, 0.7241], ["F", "2a", 0.0421, 0.3019, 0.0193], ["F", "2a", 0.0331, 0.1854, 0.7086], ["F", "2a", 0.1205, 0.6956, 0.709], ["F", "2a", 0.2605, 0.9946, 0.4823], ["F", "2a", 0.3732, 0.995, 0.967], ["F", "2a", 0.4151, 0.3, 0.2707], ["F", "2a", 0.4844, 0.7795, 0.2639]], "relaxed_in": "r²SCAN", "starting_structure": "a guess, made by putting other elements into another crystal's structure, and relaxing or resizing it with learned potentials"}, "values": {"magnetic_order_without_4f_moments": "ferromagnetic", "kind_of_order_is_decided_in_this_method": false, "net_moment_without_4f_moments_μB_per_formula_unit": 1.0, "magnetisation_without_4f_moments_T": 0.091, "site_moments_without_4f_moments_μB": {"Ir": 0.5, "F2": 0.06, "F4": 0.07, "F5": 0.07, "F6": 0.05}, "with_spin_orbit": {"sizes_of_spin_moments_without_4f_moments_μB": {"Ir": 0.29}, "net_spin_moment_without_4f_moments_μB_per_formula_unit": 0.57}, "without_it_on_the_same_k_points": {"sizes_of_spin_moments_without_4f_moments_μB": {"Ir": 0.51}, "net_spin_moment_without_4f_moments_μB_per_formula_unit": 1.0}, "list_of_orders": [{"order": "parallel spins", "energy_meV_per_magnetic_atom": 0}, {"order": "spins opposed in all of the Ir–Ir pairs at 5.34 Å, none at 5.37 Å and none at 5.83 Å", "energy_meV_per_magnetic_atom": 0.2}, {"order": "spins opposed in none of the Ir–Ir pairs at 5.34 Å, half at 5.37 Å and all at 5.83 Å", "energy_meV_per_magnetic_atom": 0.8}, {"order": "spins opposed in half of the Ir–Ir pairs at 5.34 Å, half at 5.37 Å and none at 5.83 Å", "energy_meV_per_magnetic_atom": 1.0}]}, "ground_state": {"method": "r²SCAN", "program": "our DFT code", "energy_above_hull_meV_per_atom": 0}, "notes_on_the_results": {"notes": ["By their coarse meshes of k-points, the list's energies can be several meV off.", "The magnetic order is undecided, since the lowest states are too close to rank with confidence. One of them has opposed spins and no net moment, and the values are for another.", "This is the lowest state found from 11 collinear starts. The list's distances and energies, per Ir, are from rougher runs with fewer k-points, on the structure relaxed from parallel spins. With the full k-points, and relaxed only where that promised a gain, the best other state lies 0.2 meV per Ir higher. The gap depends on the order: in r²SCAN and on the same k-points, another state, with opposed spins and no net moment, has a gap that is 0.06 eV wider. The list leaves out further states, from +1.0 up.", "Without a U, the gap in r²SCAN of a compound with moments on an open d shell can be several times too narrow."]}}